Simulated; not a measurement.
{"series": "Paramagnetic pairs with Ti on a site of Ga in β-Ga₂O₃, at the charge 0", "what_changes": "its partner (a small v is a vacancy)", "about": "These values are gathered from the members' own records, and the series may have further members that aren't given here. A pair of members is compared in the methods that have both. The methods disagree on it if two put it in opposite orders, each by more than any stated margin, and it's otherwise too close to tell if one is within that margin. Signs are counted likewise. A percentage is null where the mean size is within the margin. Agreement between methods doesn't show that they're right.", "quantities": [{"quantity": "the principal hyperfine coupling of ⁶⁹Ga, for the shell and along the axis where it's largest in HSE06, in MHz", "methods_and_checks": ["These are calculated by DFT in VASP, in HSE06, a dielectric-dependent PBE0, r²SCAN and PBEsol, all at HSE06's static structure, with no spin–orbit coupling. Even in the hybrids, a small isotropic part can be off by tens of per cent or more for that reason, as each record's tests on radicals show. Each cell has one k-point. For the same spin density a coupling goes as 1/S. Against measured couplings, HSE06's median error in size was 7% for nuclei other than transition-metal guests' own, which passed our check, and 39% for those, which missed it: d³ and d⁵ ions were too small, and the d⁷ and d⁸ ions of Co, Ni and Cu too large."], "members": [{"member": "Al_Ga, S = 1/2", "note": "on site 2 of Ga's 2 kinds (6 O at a mean 2.00 Å in the crystal) and site 2 of Ga's 2 kinds (6 O at a mean 2.00 Å in the crystal); the PAW file's error in its metal's a is large. In PBEsol this coupling differs between the one k-point and a mesh by 34% of the larger.", "HSE06": 127.0, "DD-PBE0": 123.0, "r²SCAN": 216.0, "PBEsol": 316.0}, {"member": "C_O, S = 1/2", "note": "on site 2 of Ga's 2 kinds (6 O at a mean 2.00 Å in the crystal) and site 3 of O's 3 kinds (3 Ga at a mean 1.87 Å in the crystal); the PAW file's error in its metal's a is large; never the lowest charge", "HSE06": -129.0, "DD-PBE0": -130.0, "r²SCAN": -136.0, "PBEsol": -117.0}, {"member": "In_Ga, S = 1/2", "note": "on site 2 of Ga's 2 kinds (6 O at a mean 2.00 Å in the crystal) and site 2 of Ga's 2 kinds (6 O at a mean 2.00 Å in the crystal); the PAW file's error in its metal's a is large. In PBEsol this coupling differs between the one k-point and a mesh by 26% of the larger.", "HSE06": 132.0, "DD-PBE0": 127.0, "r²SCAN": 231.0, "PBEsol": 324.0}, {"member": "Li_Ga, S = 1/2", "note": "on site 1 of Ga's 2 kinds (4 O at a mean 1.84 Å in the crystal) and site 2 of Ga's 2 kinds (6 O at a mean 2.00 Å in the crystal)", "HSE06": -84.2, "DD-PBE0": -84.0, "r²SCAN": -85.8, "PBEsol": -73.6}, {"member": "O_i, S = 1/2", "note": "on site 2 of Ga's 2 kinds (6 O at a mean 2.00 Å in the crystal); never the lowest charge", "HSE06": -105.0, "DD-PBE0": -107.0, "r²SCAN": -93.4, "PBEsol": -70.8}, {"member": "v_Ga, S = 1", "note": "on site 1 of Ga's 2 kinds (4 O at a mean 1.84 Å in the crystal) and site 1 of Ga's 2 kinds (4 O at a mean 1.84 Å in the crystal)", "HSE06": -43.1, "DD-PBE0": -42.8, "r²SCAN": -45.9, "PBEsol": -47.9}], "agreement": {"margin": 1.0, "all methods": {"on_each_member's_sign": {"agree": 6, "disagree": 0}, "on_each_pair's_order": {"agree": 14, "disagree": 1}}, "DD-PBE0 against HSE06": {"on_each_member's_sign": {"agree": 6, "disagree": 0}, "on_each_pair's_order": {"agree": 15, "disagree": 0}, "mean_difference": -1.92, "mean_absolute_difference_as_percent_of_the_mean_size": 2.0, "mean_absolute_difference_in_changes_between_members_as_percent_of_their_mean_size": 2.0}, "r²SCAN against HSE06": {"on_each_member's_sign": {"agree": 6, "disagree": 0}, "on_each_pair's_order": {"agree": 15, "disagree": 0}, "mean_difference": 31.4, "mean_absolute_difference_as_percent_of_the_mean_size": 34.0, "mean_absolute_difference_in_changes_between_members_as_percent_of_their_mean_size": 40.1}, "PBEsol against HSE06": {"on_each_member's_sign": {"agree": 6, "disagree": 0}, "on_each_pair's_order": {"agree": 14, "disagree": 1}, "mean_difference": 72.2, "mean_absolute_difference_as_percent_of_the_mean_size": 71.4, "mean_absolute_difference_in_changes_between_members_as_percent_of_their_mean_size": 75.5}}}, {"quantity": "the principal hyperfine coupling of ¹⁷O, for the shell and along the axis where it's largest in HSE06, in MHz", "methods_and_checks": ["These are calculated by DFT in VASP, in HSE06, a dielectric-dependent PBE0, r²SCAN and PBEsol, all at HSE06's static structure, with no spin–orbit coupling. Even in the hybrids, a small isotropic part can be off by tens of per cent or more for that reason, as each record's tests on radicals show. Each cell has one k-point. For the same spin density a coupling goes as 1/S. Against measured couplings, HSE06's median error in size was 7% for nuclei other than transition-metal guests' own, which passed our check, and 39% for those, which missed it: d³ and d⁵ ions were too small, and the d⁷ and d⁸ ions of Co, Ni and Cu too large."], "members": [{"member": "Al_Ga, S = 1/2", "note": "on site 2 of Ga's 2 kinds (6 O at a mean 2.00 Å in the crystal) and site 2 of Ga's 2 kinds (6 O at a mean 2.00 Å in the crystal); the PAW file's error in its metal's a is large", "HSE06": 8.16, "DD-PBE0": 8.04, "r²SCAN": 5.31, "PBEsol": 3.1}, {"member": "C_O, S = 1/2", "note": "on site 2 of Ga's 2 kinds (6 O at a mean 2.00 Å in the crystal) and site 3 of O's 3 kinds (3 Ga at a mean 1.87 Å in the crystal); the PAW file's error in its metal's a is large; never the lowest charge", "HSE06": -41.8, "DD-PBE0": -41.9, "r²SCAN": -45.4, "PBEsol": -42.2}, {"member": "In_Ga, S = 1/2", "note": "on site 2 of Ga's 2 kinds (6 O at a mean 2.00 Å in the crystal) and site 2 of Ga's 2 kinds (6 O at a mean 2.00 Å in the crystal); the PAW file's error in its metal's a is large", "HSE06": 8.17, "DD-PBE0": 8.05, "r²SCAN": 5.52, "PBEsol": 3.12}, {"member": "Li_Ga, S = 1/2", "note": "on site 1 of Ga's 2 kinds (4 O at a mean 1.84 Å in the crystal) and site 2 of Ga's 2 kinds (6 O at a mean 2.00 Å in the crystal)", "HSE06": -313.0, "DD-PBE0": -318.0, "r²SCAN": -335.0, "PBEsol": -213.0}, {"member": "O_i, S = 1/2", "note": "on site 2 of Ga's 2 kinds (6 O at a mean 2.00 Å in the crystal); never the lowest charge", "HSE06": -242.0, "DD-PBE0": -244.0, "r²SCAN": -265.0, "PBEsol": -192.0}, {"member": "v_Ga, S = 1", "note": "on site 1 of Ga's 2 kinds (4 O at a mean 1.84 Å in the crystal) and site 1 of Ga's 2 kinds (4 O at a mean 1.84 Å in the crystal)", "HSE06": -159.0, "DD-PBE0": -160.0, "r²SCAN": -183.0, "PBEsol": -127.0}], "agreement": {"margin": 1.0, "all methods": {"on_each_member's_sign": {"agree": 6, "disagree": 0}, "on_each_pair's_order": {"agree": 14, "disagree": 0, "too_close_to_tell": 1}}, "DD-PBE0 against HSE06": {"on_each_member's_sign": {"agree": 6, "disagree": 0}, "on_each_pair's_order": {"agree": 14, "disagree": 0, "too_close_to_tell": 1}, "mean_difference": -1.39, "mean_absolute_difference_as_percent_of_the_mean_size": 1.1, "mean_absolute_difference_in_changes_between_members_as_percent_of_their_mean_size": 1.3}, "r²SCAN against HSE06": {"on_each_member's_sign": {"agree": 6, "disagree": 0}, "on_each_pair's_order": {"agree": 14, "disagree": 0, "too_close_to_tell": 1}, "mean_difference": -13.0, "mean_absolute_difference_as_percent_of_the_mean_size": 10.1, "mean_absolute_difference_in_changes_between_members_as_percent_of_their_mean_size": 7.5}, "PBEsol against HSE06": {"on_each_member's_sign": {"agree": 6, "disagree": 0}, "on_each_pair's_order": {"agree": 14, "disagree": 0, "too_close_to_tell": 1}, "mean_difference": 28.6, "mean_absolute_difference_as_percent_of_the_mean_size": 24.9, "mean_absolute_difference_in_changes_between_members_as_percent_of_their_mean_size": 29.2}}}]}